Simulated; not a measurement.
{"reaction": "SiH(N(CH3)2)3 + HI → SiHI(N(CH3)2)2 + HN(CH3)2", "what": "Protolysis in the gas: the I of HI takes the place of N(CH3)2 on Si, and that leaves with its H.", "about": "One reaction of two uncharged molecules in the gas. The first is a precursor for atomic layer or chemical vapour deposition, a fragment of one or the product of its earlier exchanges, and the other a co-reactant, etchant, by-product or radical that it may meet. Such reactions run where doses overlap, and are only analogues of those on a surface. The reaction was listed by rule, so the same pair may react faster in another way, and its molecules may never have been made. Each is taken as a monomer, though some, such as BH3 and many of Al's, dimerise. Formulas show which atoms are joined, and no multiple bonds.", "method": {"program": "PySCF 2.15.1, in Gaussian basis sets with density fitting. Elements beyond Kr have scalar-relativistic core potentials, and lighter ones no relativity.", "search": "The learned potential OrbMol-v2 searched each molecule's shapes, conformers and spins. It sought the path from random guesses with the bonds half made, and by drawing the free molecules together, and followed each saddle down on both sides. Isomers of one complex are taken to interconvert freely.", "structures": "The lowest few forms of each molecule and the lowest path's saddles were relaxed in ωB97X-D3(BJ), in def2-TZVP with def2-SVP on C and H. So were that path's intermediates, and the reactants' complex and the deepest one where the potential binds them by over 34 kJ/mol, in one whole spin. That functional also gave the harmonic vibrations (by finite differences), the dipoles, the Mayer bond orders and the Hirshfeld charges, whose free atoms are spherical, spin-restricted Hartree–Fock ones.", "energies": "Single points on those structures in def2-TZVPD, with no counterpoise correction. ωB97M-V is the main method, and each molecule has the spin that is lowest in it. Open shells are unrestricted, and so is a singlet saddle, pair's complex or molecule with a partly filled d shell, where ωB97X-D3(BJ) finds that lower. Those states were tested for stability only in that functional, from which the others start. The d⁰ molecules of Cr, Ru and Os were tested too, unless a doubt says otherwise, but are taken as open shells only where all four functionals prefer that by 8 kJ/mol or more, since exact exchange favours it. Other singlet molecules are restricted and untested. r²SCAN has no exact exchange, and usually puts barriers too low. Spin–orbit coupling is left out, but for the levels of free O, OH and halogen atoms, which are from separate first-order PBE0 runs in our DFT code.", "thermal_terms": "Ideal gases at 1 bar, of rigid rotors with unscaled harmonic vibrations, each in one conformer. The entropy of modes under about 100 cm⁻¹ is damped by Grimme's formula. All the methods share these terms.", "rates": "Transition-state theory from the free reactants over each saddle, with Eckart's tunnelling. That is in series with their meeting, as hard spheres 5 Å across, and with the products' parting, by detailed balance with such a meeting (or for a single product, with its falling apart at kT/h). They're forward rates, in the limit of high pressure, with any complex in a steady state. An error of 10 kJ/mol changes one eightfold at 300 °C. The shared entropies' error can be tenfold too, and isn't in the spread."}, "known_errors": ["Against measurements on small molecules, ωB97M-V missed three of our five marks. Its reaction enthalpies are off by 7 kJ/mol on average (8%) in 27 cases with no transition metal, which passed, and by 20 (24%) in 14 with one, which missed. Its 16 rates of abstraction are off threefold on average, which passed. Its 12 other rates are off twentyfold, and their changes between like cases by 106%, which missed. The worst are its only two of transition metals: Ti(NMe2)4 with NH3 is ten million times too slow, for no known reason, and Fe(CO)4 with H2, which changes spin, 20,000 times too fast. Its 20 activation energies are off by 7 kJ/mol (42%), which missed. In that order CCSD(T), which lacks that Ti case, is off by 6%, 16%, elevenfold, eightfold and 21%. Four more cases have no calculated rate. Nearly all the rates are of silanes and germanes, and none is of Mo, W, Ru, Rh or Ir, nor of an exchange between centres, a silylation, an addition to an oxo or a transfer of O.", "In 47 random cases with a rate, most of them small, a separate search from other random starts gave one over ten times higher in 1 (2%), by 300,000 times, and over ten times lower in 2.", "DFT refines only the potential's lowest saddle for a stage, unless that fails. "], "molecules": {"SiH(N(CH3)2)3": {"spin": "singlet", "reacting_bonds": ["Si–N 1.72 Å, order 1.14"], "charges_e": ["Si +0.41"], "dipole_D": 1.03, "symmetry_number": 3}, "HI": {"spin": "singlet", "reacting_bonds": ["H–I 1.61 Å, order 0.99"], "dipole_D": 0.51, "symmetry_number": 1}, "SiHI(N(CH3)2)2": {"spin": "singlet", "reacting_bonds": ["Si–I 2.46 Å, order 1.06"], "charges_e": ["Si +0.37"], "dipole_D": 2.57, "symmetry_number": 1}, "HN(CH3)2": {"spin": "singlet", "reacting_bonds": ["H–N 1.01 Å, order 0.98"], "dipole_D": 1.07, "symmetry_number": 1}}, "reaction_enthalpy_at_298_K_kJ_mol": {"ωB97M-V": -20.0, "PW6B95-D3(BJ)": -28.3, "PBE0-D3(BJ)": -30.6, "r²SCAN-D4": -25.1, "range": "10.6 kJ/mol, 41% of their mean size", "signs": "agree"}, "of_which_zero_point_kJ_mol": 15.2, "reaction_entropy_at_298_K_J_mol_K": 36.5, "ωB97M-V_reaction_free_energy_at_1_bar_kJ_mol": {"100 °C": -33.8, "200 °C": -37.4, "300 °C": -40.9, "400 °C": -44.3}, "paths": [{"whole_spin": "singlet", "tries": 208, "path": "The lowest found. A lower one may exist.", "stages": [{"no_barrier": "On the potential the free reactants can fall together into an intermediate with no barrier. ωB97X-D3(BJ) single points at 21 places on that approach, from +4 to -77 kJ/mol over those molecules in their lowest spins, show none over 4 kJ/mol, though one between two of them wouldn't show, and that functional and basis tend to bind more than ωB97M-V does."}, {"saddle_between": "an intermediate that of the reacting bonds has only the old Si–N and the new H–N and the products' complex, by descents on the potential, whose saddle is like this one", "imaginary_mode_cm-1": "88i", "enthalpy_over_the_free_reactants_at_298_K_kJ_mol": {"ωB97M-V": -16.2, "PW6B95-D3(BJ)": -22.9, "PBE0-D3(BJ)": -25.8, "r²SCAN-D4": -19.5, "range": "9.6 kJ/mol, 45% of their mean size", "signs": "agree"}, "of_which_zero_point_kJ_mol": 26.6, "entropy_at_298_K_J_mol_K": -166.8, "parting": ["Si–N 1.99 Å, order 0.67", "H–I 2.53 Å, order 0.10"], "forming": ["Si–I 2.91 Å, order 0.58", "H–N 1.02 Å, order 0.90"], "charge_on_the_first_reactants_atoms_e": 0.24, "structure_Å": "C 0.00 0.00 0.00; H -0.39 0.83 -0.62; H -0.82 -0.34 0.64; H 0.81 0.39 0.64; N 0.50 -1.10 -0.80; C 1.58 -0.71 -1.68; H 1.98 -1.59 -2.21; H 1.26 0.03 -2.44; H 2.41 -0.26 -1.11; Si -0.39 -2.53 -1.08; H 0.80 -3.34 -1.52; N -1.05 -3.16 0.37; C -2.45 -3.39 0.68; H -3.07 -3.33 -0.22; H -2.59 -4.38 1.15; H -2.84 -2.62 1.37; C -0.19 -3.20 1.53; H -0.25 -4.18 2.04; H -0.46 -2.42 2.27; H 0.86 -3.03 1.24; N -1.36 -3.64 -2.42; C -0.83 -3.33 -3.77; H -0.97 -2.26 -3.97; H -1.35 -3.92 -4.53; H 0.24 -3.58 -3.79; C -1.24 -5.07 -2.10; H -1.78 -5.28 -1.17; H -1.65 -5.68 -2.92; H -0.18 -5.31 -1.96; I -2.64 -0.87 -1.90; H -2.33 -3.33 -2.40"}], "lowest_complexes_found": [{"what": "an intermediate that of the reacting bonds has only the old Si–N and the new H–N", "enthalpy_over_the_free_reactants_at_298_K_kJ_mol": {"ωB97M-V": -62.6, "PW6B95-D3(BJ)": -60.2, "PBE0-D3(BJ)": -71.6, "r²SCAN-D4": -67.3, "range": "11.4 kJ/mol, 17% of their mean size", "signs": "agree"}, "entropy_at_298_K_J_mol_K": -141.9, "parting": ["Si–N 1.85 Å, order 0.81", "H–I 2.20 Å, order 0.50"], "forming": ["Si–I 4.32 Å, order 0.04", "H–N 1.08 Å, order 0.71"], "charge_on_the_first_reactants_atoms_e": 0.49}]}], "rates": {"°C": [100, 200, 300, 400], "log10_rate_constant_cm3_per_molecule_and_s": {"ωB97M-V": [-12.9, -13.2, -13.3, -13.4], "PW6B95-D3(BJ)": [-11.9, -12.4, -12.7, -12.9], "PBE0-D3(BJ)": [-11.5, -12.1, -12.5, -12.7], "r²SCAN-D4": [-12.4, -12.8, -13.0, -13.2], "range": [1.4, 1.1, 0.8, 0.7]}, "ωB97M-V_log10_chance_per_collision": [-3.3, -3.6, -3.8, -4.0], "ωB97M-V_limited_at_300_°C_by": "a saddle", "ωB97M-V_tunnelling_factor_at_the_highest_saddle": [1.0, 1.0, 1.0, 1.0]}, "doubts": ["Some of these results are doubtful; see the notes after them."], "notes_on_the_results": {"doubts": ["Its highest saddle lies below the free reactants in electronic energy, where transition-state theory overstates the rate."]}, "run_times": ["search over shapes, conformers and spins, with the learned potential OrbMol-v2 (29 atoms): 83 s on 16 vCPUs (AMD EPYC).", "ωB97X-D3(BJ) relaxations and vibrations, and single points in four functionals, in PySCF (29 atoms): 1,733 s on 16 vCPUs (AMD EPYC).", "search over shapes, conformers and spins, with the learned potential OrbMol-v2, 3 runs (2 to 21 atoms): 7 to 59 s each on 4 vCPUs (AMD EPYC, Intel Xeon).", "ωB97X-D3(BJ) relaxations and vibrations, and single points in four functionals, in PySCF, 2 runs (2 to 10 atoms): 11 to 95 s each on 4 vCPUs (AMD EPYC).", "ωB97X-D3(BJ) relaxations and vibrations, and single points in four functionals, in PySCF (21 atoms): 1,560 s on 8 vCPUs (AMD EPYC).", "search for a reaction's path, with the learned potential OrbMol-v2, 2 runs (31 atoms): 1,732 to 2,320 s each on 16 vCPUs (AMD EPYC).", "ωB97X-D3(BJ) single points along a path, in PySCF (31 atoms): 469 s on 16 vCPUs (Intel Xeon).", "ωB97X-D3(BJ) saddle search and vibrations, and single points in four functionals, in PySCF (31 atoms): 3,847 s on 16 vCPUs (AMD EPYC).", "ωB97X-D3(BJ) relaxation of a complex, its vibrations, and single points in four functionals, in PySCF (31 atoms): 3,848 s on 16 vCPUs (AMD EPYC)."]}